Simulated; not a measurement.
{"formula": "Ni2CoTe4", "space_group": "Imma", "property": "magnetic ground state among collinear orders", "method": {"name": "r²SCAN", "program": "dft", "known_error": "On metals of V to Ni other than oxides and halides in our tests, it told rightly whether a magnet has a net moment or is an antiferromagnet in 82 of 96, made strong magnets' net moments 14% too large on average, and gave moments to 13 of 22 that have no magnetic order. Its competing phases and elements may have used any of our builds. Put on one zero, their energies agreed within 0.13 meV per atom in nine of ten, but about one magnetic run in fifty ended in another state."}, "notes": ["The values leave out spin–orbit coupling."], "caution": "Some of these results are doubtful; see the notes after them.", "structure": {"cell": {"a": 7.462, "b": 7.541, "c": 10.59}, "sites": [["Ni", "4a", 0, 0, 0], ["Ni", "4e", 0, 0.25, 0.6259], ["Co", "4c", 0.25, 0.25, 0.25], ["Te", "8h", 0, 0.0208, 0.2435], ["Te", "8i", 0.2342, 0.25, 0.0105]], "relaxed_in": "r²SCAN", "starting_structure": "a guess, made by putting other elements into another crystal's structure, and relaxing or resizing it with learned potentials"}, "values": {"magnetic_order": "none", "kind_of_order_is_decided_in_this_method": true, "net_moment_μB_per_formula_unit": 0.0}, "ground_state": {"method": "r²SCAN", "program": "dft", "energy_above_hull_meV_per_atom": 0}, "notes_on_the_results": {"notes": ["Learned potentials relaxed some other structures of this formula and put them higher, and DFT didn't calculate them, so one may still be lower.", "No lower state came from starting with parallel or opposed spins."]}}